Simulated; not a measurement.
{"material": "P6₃/mmc La(0001) on F-43m GaP(111)B", "family": "metals on semiconductors and insulators", "design": {"substrate": "GaP", "film": "La", "fit": 1}, "method": "One abrupt interface between two stoichiometric slabs in vacuum, at 0 K, with the film strained to the substrate. Indices are on the axes of each space group's standard setting. Each crystal was relaxed beforehand in r²SCAN+rVV10 in VASP. The learned potential PET-MAD ranked its faces and endings, and with D3 chose the arrangement, and but for magnetic metals and some other magnets set the film's thinning and inner displacements and each slab's far face, which DFT holds as they are. r²SCAN+rVV10 in our DFT code (PAW, 480 eV, dipole correction) relaxed up to 6 Å on each side of the interface, and the same atoms of each slab alone, for up to three pairs of endings. The values are those of the pair with the highest work of separation less the cost of its two cuts, which is the potential's less what the bare slabs gain in DFT. A further search with PET-MAD and D3 then tried the pairs of endings for which the first had kept no abrupt placing, and kept the lowest abrupt one or, failing that, the lowest that reacts. Its best pair of endings was relaxed in the same way, with its next if that was within 0.5 J/m², unless the potential put them over 1.5 J/m² behind the first search's best. They're ranked against single points of the first search's leading pair on that build, whose relaxed bare film they use where they share it. In that ranking the cuts' costs are from the bare slabs' DFT energies. Any lead of under 0.4 J/m² then counts as a tie, as does one against a further pair that rests on the cost of a slab whose two faces are unlike. Band edges are those of the unstrained bulk crystals in HSE06, plus any spin–orbit shift, lined up by the atoms' potentials in each slab's middle, and followed to the interface along any field there. The spin–orbit shifts of GaP are from r²SCAN in VASP.", "check_against_measurements": {"summary": "The barriers were compared with published measurements on 249 pairs, whatever face was measured and with a pair's two barriers related by its measured gap, and were 0.45 eV off for electrons and 0.53 for holes (root mean square), with the largest misses on wide gaps. Their differences between two substrates under one metal beat predicting none, though for electrons only narrowly without the gaps of over 5 eV, but those between two metals on one substrate didn't: they were 0.44 eV off against 0.38, though 70% of those measured at 0.2 eV or more had the right sign. The works were compared with those of 62 pairs, mostly from liquid drops on ceramics or glass and then raised by 28% (the median by which the solid metals' calculated surface energies exceed their liquids' measured surface tensions), and were 0.76 J/m² too high on average, most of all on nitrides, SiC and diamond, and their differences were worse than predicting none (1.04 against 0.54 J/m²). The dipole is unchecked. Where two metals' barriers were calculated to differ by 0.65 eV or more, the measured difference was typically a third of that, so a ranking of metals is the calculation's, and may not hold in real contacts. The 25 electron barriers that were calculated at 0.6 eV or less, with 1.5 eV or more for holes, were 0.5 eV too low on average. About a fifth of the library was added after this comparison: most of its magnets, ordered alloys and semimetals, every crystal of over 24 atoms, and those with Pr, Nd or a noble gas. Eleven electron barriers with those metals, seven of them Cr's, were then 0.77 eV off, or 0.43 without Cr on BN, which was 2.2 eV too low. Three more were stopped unfinished.", "properties": {"electron barrier": {"bar": "missed, with an error in a change of substrate of 0.63 eV, against a bar of 0.40 and 1.31 for predicting no change", "least_change_taken_as_resolved": "0.65 eV"}, "hole barrier": {"bar": "missed, with an error in a change of substrate of 0.80 eV, against a bar of 0.40 and 1.71 for predicting no change", "least_change_taken_as_resolved": "0.8 eV"}}, "failed": {"a barrier's change between two metals on one substrate": "an error of 0.44 eV, against a bar of 0.40 and 0.38 for predicting no change", "work of separation": "an error in a change of 1.04 J/m², against a bar of 0.45 and 0.54 for predicting no change"}}, "known_limit": "Against measurements of liquid metals on crystals with a gap, this method's works of separation did worse than predicting no change. They are those of ideal, clean faces, and can be many times the measured ones, above all on diamond, SiC and nitrides. Our DFT code often warns that a k-mesh, which is shifted off Γ, lacks the crystal's symmetry. For 107 bulk crystals with that warning, the HSE06 gaps were within 0.1 eV of VASP's. Its effect on the slabs is untested.", "warnings": ["Nothing tests how far the two crystals would react in time, or whether this interface could be grown. Other faces, endings or oxygen contents can give very different values."], "caution": "Some of these results are doubtful; see the notes after them.", "substrate": {"formula": "GaP", "space_group": "F-43m", "lattice_lengths_A": [5.434, 5.434, 5.434], "face": "(111)B", "cells_in_the_ending": 4, "outer_planes_before_relaxing": "P₃, Ga₄ at 0.8 Å", "on_the_relaxed_bare_face": "each element's outermost atom lies at a depth of 0.0 Å for P and 1.0 Å for Ga", "hse06_gap_eV": 2.21, "r2scan_rvv10_gap_without_spin_orbit_coupling_eV": 1.79, "spin_orbit_coupling_included": true, "bare_ionisation_energy_eV": 6.5, "bare_electron_affinity_eV": 4.29}, "film": {"formula": "La", "space_group": "P6_3/mmc", "lattice_lengths_A": [3.75, 3.75, 11.956], "face": "(0001)", "cells_in_the_ending": 1, "outer_planes_before_relaxing": "La, La at 3.0 Å", "note": "The lattice lengths are the unstrained crystal's, and the bare levels the strained film's.", "bare_work_function_eV": 3.33}, "fit": "4 cells of La(0001) on 4 of GaP(111)B, with [2-1-10] along [10-1], in 51.2 Å² and 80 atoms; the film is strained by +2.5% and +2.5% in the plane", "values": {"electron_barrier_eV": 1.33, "hole_barrier_eV": 0.88, "work_of_separation_J_per_m2": 2.79, "shortest_distance_across_A": 2.89, "interface_dipole_eV": null}, "standard_errors": {"work_of_separation_J_per_m2": 0.19, "electron_barrier_eV": 0.31, "hole_barrier_eV": 0.31, "interface_dipole_eV": null, "shortest_distance_across_A": 0.07}, "definitions": {"electron_barrier_eV": "The substrate's conduction edge less the Fermi level.", "hole_barrier_eV": "The Fermi level less the substrate's valence edge.", "work_of_separation_J_per_m2": "The energy to part the interface into two relaxed slabs, with the film still strained.", "shortest_distance_across_A": "The shortest distance between an atom of the substrate and one of the film.", "interface_dipole_eV": "How far joining raises the film's levels against the substrate's, from where a common vacuum level puts them.", "standard_errors": "Rough allowances for tied endings, a field in a slab, charge in r²SCAN's bands or a semimetal's gap on the k-mesh. They aren't statistical, and leave out the method's own error."}, "search": ["the learned potential PET-MAD, with D3's dispersion, relaxed 32 placings of 2 pairs of endings in its first search and 32 more in its further one, and has a work of separation of 2.69 J/m² for the reported placing", "GaP(111)B is made neutral by a partly filled outer plane, and ends, before relaxing and in 4 cells of its face, in P₃, Ga₄ at 0.8 Å", "La ends, before relaxing and in one cell of its face, in La, La at 3.0 Å"], "other_endings": null, "bonding": "shortest distance across 2.89 Å (La–P, the film's atom first); contacts within 1.17 times their covalent radii and 0.7 Å of both atoms' shortest: La–P 17.6 per nm² at 2.89–2.96 Å, La–Ga 23.5 per nm² at 3.22–3.53 Å", "structure": {"cell_A": [[7.685, 0.0, 0.0], [-3.843, 6.656, 0.0], [0.0, 0.0, 48.0]], "symbols": "P Ga Ga Ga Ga P P P P Ga Ga Ga Ga P P P P Ga Ga Ga Ga P P P P Ga Ga Ga Ga P P P P Ga Ga Ga Ga P P P P Ga Ga Ga Ga P P P P Ga Ga Ga Ga P P P P Ga Ga Ga Ga P P P La La La La La La La La La La La La La La La La", "substrate_atoms": 64, "positions_from_the_learned_potential_A": [[3.84, 4.44, 6.58], [2.14, 5.43, 8.1], [3.85, 2.47, 8.09], [-2.14, 5.43, 8.1], [0.0, 2.23, 8.89], [5.75, 3.34, 9.19], [3.84, 6.65, 9.18], [1.94, 3.34, 9.18], [3.84, 0.0, 8.56], [-0.0, 0.02, 11.52], [-1.9, 3.32, 11.52], [3.84, 0.0, 11.11], [1.91, 3.32, 11.52], [0.0, 4.5, 12.18], [1.97, 1.08, 12.18], [3.84, 4.44, 12.23], [5.71, 1.08, 12.18], [1.92, 1.11, 14.55], [-0.0, 4.44, 14.55], [5.76, 1.11, 14.55], [3.84, 4.44, 14.55], [1.92, 5.55, 15.33], [3.84, 2.22, 15.33], [-1.92, 5.55, 15.33], [0.0, 2.22, 15.33], [3.84, 2.22, 17.68], [1.92, 5.55, 17.68], [-0.0, 2.22, 17.68], [-1.92, 5.55, 17.68], [-0.0, 0.0, 18.47], [-1.92, 3.33, 18.47], [3.84, 0.0, 18.47], [1.92, 3.33, 18.47], [-1.92, 3.33, 20.82], [-0.0, 0.0, 20.82], [1.92, 3.33, 20.82], [3.84, 0.0, 20.82], [1.92, 1.11, 21.6], [-0.0, 4.44, 21.6], [5.76, 1.11, 21.6], [3.84, 4.44, 21.6], [0.0, 4.44, 23.96], [1.92, 1.11, 23.96], [3.84, 4.44, 23.96], [5.76, 1.11, 23.96], [3.84, 2.22, 24.74], [1.92, 5.55, 24.74], [-0.0, 2.22, 24.74], [-1.92, 5.55, 24.74], [1.89, 5.53, 27.07], [3.84, 2.22, 27.14], [-1.9, 5.54, 27.08], [-0.0, 2.25, 27.08], [-1.9, 3.34, 27.91], [7.68, 0.0, 27.76], [1.9, 3.34, 27.91], [-0.0, 6.63, 27.91], [-0.0, 0.01, 30.06], [-1.65, 3.49, 30.27], [-0.01, 6.32, 30.26], [1.65, 3.49, 30.26], [1.94, 1.11, 30.86], [3.84, 4.44, 30.86], [5.74, 1.1, 30.86], [5.9, 1.58, 41.42], [3.99, 2.68, 38.71], [3.95, 0.43, 35.75], [3.85, 2.26, 32.79], [2.05, 1.58, 41.42], [0.15, 2.68, 38.71], [0.11, 0.44, 35.75], [0.0, 2.26, 32.78], [3.97, 4.9, 41.42], [2.07, 6.01, 38.71], [2.03, 3.8, 35.64], [1.9, 5.56, 32.83], [0.13, 4.9, 41.42], [-1.78, 6.01, 38.71], [-1.8, 3.79, 35.66], [-1.92, 5.56, 32.82]], "relaxed_positions_A": [[3.84, 4.44, 6.58], [2.14, 5.43, 8.1], [3.85, 2.47, 8.09], [-2.14, 5.43, 8.1], [0.0, 2.23, 8.89], [5.75, 3.34, 9.19], [3.84, 6.65, 9.18], [1.94, 3.34, 9.18], [3.84, 0.0, 8.56], [-0.0, 0.02, 11.52], [-1.9, 3.32, 11.52], [3.84, 0.0, 11.11], [1.91, 3.32, 11.52], [0.0, 4.5, 12.18], [1.97, 1.08, 12.18], [3.84, 4.44, 12.23], [5.71, 1.08, 12.18], [1.92, 1.11, 14.55], [0.0, 4.44, 14.55], [5.76, 1.11, 14.55], [3.84, 4.44, 14.55], [1.92, 5.55, 15.33], [3.84, 2.22, 15.33], [-1.92, 5.55, 15.33], [0.0, 2.22, 15.33], [3.84, 2.22, 17.68], [1.92, 5.55, 17.68], [0.0, 2.22, 17.68], [-1.92, 5.55, 17.68], [0.0, 0.0, 18.47], [-1.92, 3.33, 18.47], [3.84, 0.0, 18.47], [1.92, 3.33, 18.47], [-1.92, 3.33, 20.82], [0.0, 0.0, 20.82], [1.92, 3.33, 20.82], [3.84, 0.0, 20.82], [1.92, 1.11, 21.6], [0.0, 4.44, 21.6], [5.76, 1.11, 21.6], [3.84, 4.44, 21.6], [0.0, 4.44, 23.96], [1.92, 1.11, 23.96], [3.84, 4.44, 23.96], [5.76, 1.11, 23.96], [3.84, 2.22, 24.74], [1.92, 5.55, 24.74], [0.0, 2.22, 24.74], [-1.92, 5.55, 24.74], [1.89, 5.52, 27.08], [3.84, 2.21, 27.17], [-1.89, 5.52, 27.08], [-0.0, 2.25, 27.08], [-1.9, 3.33, 27.94], [7.68, -0.01, 27.74], [1.89, 3.33, 27.93], [-0.0, 6.62, 27.94], [0.0, -0.02, 30.04], [-1.61, 3.5, 30.31], [0.0, 6.29, 30.3], [1.59, 3.51, 30.3], [1.91, 1.1, 30.83], [3.83, 4.43, 30.83], [5.77, 1.09, 30.84], [5.73, 1.31, 41.47], [3.82, 2.41, 38.76], [3.83, 0.08, 35.76], [3.84, 2.21, 32.69], [1.89, 1.31, 41.47], [-0.02, 2.41, 38.76], [-0.0, 0.09, 35.77], [-0.0, 2.2, 32.78], [3.81, 4.63, 41.47], [1.9, 5.74, 38.76], [1.92, 3.38, 35.81], [1.92, 5.55, 32.79], [-0.03, 4.63, 41.47], [-1.94, 5.74, 38.76], [-1.94, 3.39, 35.81], [-1.94, 5.55, 32.79]], "largest_force_eV_per_A": 0.061}, "notes_on_the_results": {"warnings": ["Alone, the slab of GaP has states deep in its gap, as a face that isn't fully reconstructed does. Its bare levels, the dipole and the work may therefore be far from a real surface's, and so may the line-up where the crystals hardly bond.", "Another arrangement ties with the reported one, so its values could have come first."], "why_null": "Values of interface_dipole_eV and other_endings that aren't known to be sound are left out."}, "run_times": ["structure search with the learned potential PET-MAD and D3 (80 atoms): 218 s on 16 vCPUs (Intel Xeon).", "r²SCAN+rVV10 potentials and edges of a bulk crystal in our DFT code (2 atoms): 3 s on 16 vCPUs (AMD EPYC).", "HSE06 band edges of a bulk crystal in our DFT code (2 atoms): 8 s on 16 vCPUs (Intel Xeon).", "r²SCAN+rVV10 relaxation of a slab in our DFT code, 2 runs (16 to 80 atoms): 125 to 3,383 s each on 16 vCPUs (AMD EPYC).", "r²SCAN+rVV10 single point of a slab in our DFT code, 2 runs (16 to 80 atoms): 81 to 842 s each on 16 vCPUs (AMD EPYC).", "r²SCAN+rVV10 relaxation of a slab in our DFT code (64 atoms): 468 s on 16 vCPUs (Intel Xeon).", "r²SCAN+rVV10 single point of a slab in our DFT code (64 atoms): 171 s on 16 vCPUs (Intel Xeon).", "structure search with the learned potential PET-MAD and D3 (80 atoms): 205 s on 16 vCPUs (Intel Xeon).", "r²SCAN+rVV10 single point of a slab in our DFT code, 4 runs (64 to 80 atoms): 56 to 344 s each on 16 vCPUs (AMD EPYC, Intel Xeon).", "r²SCAN+rVV10 single point of a slab in our DFT code (16 atoms): 53 s on 8 vCPUs (AMD EPYC).", "potentials and band edges of a bulk crystal in our DFT code, in r²SCAN+rVV10 (2 atoms): 3 s on 16 vCPUs (AMD EPYC).", "r²SCAN+rVV10 relaxation of a slab in our DFT code, 2 runs (64 to 80 atoms): 41 to 676 s each on 16 vCPUs (AMD EPYC, Intel Xeon).", "energies of bare slabs, with their faces cut and relaxed, in the learned potential PET-MAD with D3 (64 atoms): 50 s on 4 vCPUs (Intel Xeon).", "HSE06 band edges of GaP, at listed points and over the zone, in our DFT code (2 atoms): 10 s on 16 vCPUs (AMD EPYC)."]}